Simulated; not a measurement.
{"fragment": "Ru", "formula": "Ru", "covered_by": "O*, about 16.7 a nm²", "face": "RuAl(100)", "about": "Part of a network of reactions for the thermal atomic layer deposition of RuAl on itself. The slab was cut from the crystal at rev-vdW-DF2's lattice (a = 2.993 Å), and is 8.8 Å thick, with its lowest 57% of atoms held and Al outermost. In rev-vdW-DF2 it had the lowest surface energy of 8 endings of 5 low-index faces that aren't polar, each in its smallest cell, at chemical potentials midway between those of the film's equilibria with its two neighbouring solids. In rev-vdW-DF2's tests of this slab with Cl, CO and an adatom, a finer k-mesh than the energies' moved an energy of adsorption by up to 0.02 eV (0.9%), a wider cell (where the site was the same) by 0.02 eV (0.9%), and more held layers by 0.02 eV (1.2%), where the percentages are of those energies' mean size.", "method": "Plane-wave PAW DFT. rev-vdW-DF2 made the structures and vibrations, from starts that learned potentials proposed, and r²SCAN+rVV10, optB88-vdW and RPBE are single points on those structures. optB88-vdW is close kin to rev-vdW-DF2, so their agreement shows little. RPBE has no dispersion, so it binds large fragments too weakly, to the slab and to each other. A star marks what is adsorbed. Energies are electronic, with no zero-point energy unless they say so. PET-MAD ran with D3 dispersion.", "no_result": "In DFT no start left it on the surface with the layer and the slab whole, and with no bond to a spectator that would count here as another species. That doesn't show that it can't bind.", "run_times": ["a search for a fragment's layers with the learned potential PET-MAD (109 atoms): 3,048 s on 16 vCPUs (AMD EPYC).", "anneals by molecular dynamics, and relaxations with a learned potential, and not DFT (102 atoms): 70 s on one shared H100.", "relaxations with a learned potential, and not DFT, 2 runs (102 to 103 atoms): 1 to 2 s each on one shared H100.", "rev-vdW-DF2 relaxation of a slab, 3 runs (102 to 103 atoms): 47 to 295 s each on 16 vCPUs (AMD EPYC, Intel Xeon).", "rev-vdW-DF2 single point on a slab, with a search for lower electronic states, 2 runs (102 atoms): 36 to 217 s each on 16 vCPUs (AMD EPYC, Intel Xeon).", "a search for a fragment's poses with the learned potential PET-MAD (85 atoms): 75 s on 16 vCPUs (AMD EPYC).", "a search for a fragment's poses among spectators with the learned potential PET-MAD (103 atoms): 1,556 s on 16 vCPUs (Intel Xeon).", "r²SCAN+rVV10 single point on a slab, with a search for lower electronic states (102 atoms): 131 s on 16 vCPUs (AMD EPYC).", "optB88-vdW single point on a slab, with a search for lower electronic states (102 atoms): 35 s on 16 vCPUs (AMD EPYC).", "RPBE single point on a slab, with a search for lower electronic states (102 atoms): 28 s on 16 vCPUs (AMD EPYC)."]}